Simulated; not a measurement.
{"material": "Pm-3m NbRh₃(111) on R-3 MgPSe₃(0001)", "family": "metals on semiconductors and insulators", "design": {"substrate": "MgPSe3", "film": "NbRh3", "fit": 1}, "method": "One abrupt interface between two stoichiometric slabs in vacuum, at 0 K, with the film strained to the substrate. Each crystal was relaxed beforehand in r²SCAN+rVV10 in VASP. The learned potential PET-MAD ranked its faces and endings, and with D3 chose the arrangement, and but for a ferromagnet set the film's thinning and inner displacements and each slab's far face, which DFT holds as they are. r²SCAN+rVV10 in our DFT code (PAW, 480 eV, dipole correction) relaxed up to 6 Å on each side of the interface, and the same atoms of each slab alone, for up to three pairs of endings. The values are those of the pair with the highest work of separation less what its two cuts cost in the potential. Band edges are those of the unstrained bulk crystals in HSE06, plus any spin–orbit shift from r²SCAN in VASP, lined up by the atoms' potentials in each slab's middle, and followed to the interface along any field there.", "check_against_measurements": {"summary": "The barriers were compared with published measurements on 249 pairs, whatever face was measured and with a pair's two barriers related by its measured gap, and were 0.45 eV off for electrons and 0.53 for holes (root mean square), with the largest misses on wide gaps. Their differences between two substrates under one metal beat predicting none, though for electrons only narrowly without the gaps of over 5 eV, but those between two metals on one substrate didn't: they were 0.44 eV off against 0.38, though 70% of those measured at 0.2 eV or more had the right sign. The works were compared with those of 62 pairs, mostly from liquid drops on ceramics or glass and then raised by 28% (the median by which the solid metals' calculated surface energies exceed their liquids' measured surface tensions), and were 0.76 J/m² too high on average, most of all on nitrides, SiC and diamond, and their differences were worse than predicting none (1.04 against 0.54 J/m²). The dipole is unchecked. Where two metals' barriers were calculated to differ by 0.65 eV or more, the measured difference was typically a third of that, so a ranking of metals is the calculation's, and may not hold in real contacts. The 25 electron barriers that were calculated at 0.6 eV or less, with 1.5 eV or more for holes, were 0.5 eV too low on average. About a fifth of the library was added after this comparison: most of its magnets, ordered alloys and semimetals, every crystal of over 24 atoms, and those with Pr, Nd or a noble gas. Eleven electron barriers with those metals, seven of them Cr's, were then 0.77 eV off, or 0.43 without Cr on BN, which was 2.2 eV too low. Three more were stopped unfinished.", "properties": {"electron barrier": {"bar": "missed, with an error in a change of substrate of 0.63 eV, against a bar of 0.40 and 1.31 for predicting no change", "least_change_taken_as_resolved": "0.65 eV"}, "hole barrier": {"bar": "missed, with an error in a change of substrate of 0.80 eV, against a bar of 0.40 and 1.71 for predicting no change", "least_change_taken_as_resolved": "0.8 eV"}}, "failed": {"a barrier's change between two metals on one substrate": "an error of 0.44 eV, against a bar of 0.40 and 0.38 for predicting no change", "work of separation": "an error in a change of 1.04 J/m², against a bar of 0.45 and 0.54 for predicting no change"}}, "warnings": ["Nothing tests whether the two crystals would react, or whether this interface could be grown. Other faces, endings or oxygen contents can give very different values."], "caution": "Some of these results are doubtful; see the notes after them.", "substrate": {"formula": "MgPSe3", "space_group": "R-3", "lattice_lengths_A": [6.392, 6.392, 20.19], "face": "(0001)", "cells_in_the_ending": 1, "outer_planes_before_relaxing": "Se₃, P at 0.6 Å, Mg₂ at 1.7 Å, P at 2.8 Å", "hse06_gap_eV": 3.0, "spin_orbit_coupling_included": true, "bare_ionisation_energy_eV": 6.61, "bare_electron_affinity_eV": 3.61}, "film": {"formula": "NbRh3", "space_group": "Pm-3m", "lattice_lengths_A": [3.86, 3.86, 3.86], "face": "(111)", "cells_in_the_ending": 1, "outer_planes_before_relaxing": "NbRh₃, NbRh₃ at 2.2 Å", "bare_work_function_eV": 4.98}, "fit": "4 cells of NbRh₃(111) on 3 of MgPSe₃(0001), with [1-10] along [10-10], in 106.1 Å² and 186 atoms; the film is strained by +1.4% and +1.4% in the plane and −0.7% along its normal", "values": {"electron_barrier_eV": 1.61, "hole_barrier_eV": 1.4, "work_of_separation_J_per_m2": 1.82, "shortest_distance_across_A": 2.24, "interface_dipole_eV": -0.23}, "standard_errors": {}, "definitions": {"electron_barrier_eV": "The substrate's conduction edge less the Fermi level.", "hole_barrier_eV": "The Fermi level less the substrate's valence edge.", "work_of_separation_J_per_m2": "The energy to part the interface into two relaxed slabs, with the film still strained.", "shortest_distance_across_A": "The shortest distance between an atom of the substrate and one of the film.", "interface_dipole_eV": "How far joining raises the film's levels against the substrate's, from where a common vacuum level puts them."}, "search": ["the learned potential PET-MAD, with D3's dispersion, relaxed 32 placings, and has a work of separation of 1.96 J/m² for this one", "MgPSe₃ ends, before relaxing and in one cell of its face, in Se₃, P at 0.6 Å, Mg₂ at 1.7 Å, P at 2.8 Å", "NbRh₃ ends, before relaxing and in one cell of its face, in NbRh₃, NbRh₃ at 2.2 Å"], "other_endings": [], "bonding": "shortest distance across 2.24 Å (Rh–P, the film's atom first); contacts within 1.17 times their covalent radii and 0.7 Å of both atoms' shortest: Rh–P 4.7 per nm² at 2.24–2.63 Å, Rh–Se 11.3 per nm² at 2.41–2.52 Å, Nb–P 1.9 per nm² at 2.43–2.89 Å, Nb–Se 6.6 per nm² at 2.52–3.01 Å", "structure": {"cell_A": [[0.0, 11.071, 0.0], [-9.588, -5.535, 0.0], [0.0, 0.0, 43.2]], "symbols": "Se Se Se P Mg Mg P Se Se Se Se Se Se P Mg Mg P Se Se Se Se Se Se P Mg Mg P Se Se Se Se Se Se P Mg Mg P Se Se Se Se Se Se P Mg Mg P Se Se Se Se Se Se P Mg Mg P Se Se Se Se Se Se P Mg Mg P Se Se Se Se Se Se P Mg Mg P Se Se Se Se Se Se P Mg Mg P Se Se Se Nb Rh Rh Rh Nb Rh Rh Rh Nb Rh Rh Rh Nb Rh Rh Rh Nb Rh Rh Rh Nb Rh Rh Rh Nb Rh Rh Rh Nb Rh Rh Rh Nb Rh Rh Rh Nb Rh Rh Rh Nb Rh Rh Rh Nb Rh Rh Rh Nb Rh Rh Rh Nb Rh Rh Rh Nb Rh Rh Rh Nb Rh Rh Rh Nb Rh Rh Rh Nb Rh Rh Rh Nb Rh Rh Rh Nb Rh Rh Rh Nb Rh Rh Rh Nb Rh Rh Rh Nb Rh Rh Rh Nb Rh Rh Rh", "substrate_atoms": 90, "positions_from_the_learned_potential_A": [[-2.15, 3.67, 6.64], [-2.14, 0.02, 6.64], [-5.31, 1.84, 6.64], [-3.2, 1.84, 7.24], [-6.4, 3.69, 8.35], [-6.4, 0.0, 8.36], [-3.2, 1.85, 9.46], [-4.24, 0.02, 10.06], [-4.26, 3.67, 10.06], [-1.09, 1.86, 10.06], [-5.36, 1.84, 13.35], [-8.51, 3.72, 13.35], [-5.3, 5.51, 13.35], [-6.39, 0.0, 13.95], [-3.2, 1.85, 15.03], [-6.39, 3.69, 15.08], [-3.2, 5.54, 16.17], [-4.23, 3.7, 16.77], [-1.07, 1.82, 16.77], [-4.28, 0.02, 16.77], [-5.46, 5.46, 20.04], [-5.48, 1.93, 19.91], [-8.52, 3.66, 19.94], [-6.52, 3.66, 20.9], [-3.27, 5.53, 21.43], [-3.25, 1.97, 21.26], [-6.46, 3.48, 23.71], [-7.77, 0.83, 23.62], [-7.66, 6.12, 23.61], [-4.23, 3.75, 23.16], [-5.34, -1.86, 6.64], [-5.34, 5.55, 6.64], [-8.5, -3.7, 6.64], [-6.39, 7.38, 7.24], [-0.0, 3.69, 8.35], [-0.0, 0.0, 8.36], [-6.39, -3.69, 9.46], [-7.44, 5.55, 10.06], [-7.46, -1.87, 10.06], [-4.28, 7.39, 10.06], [-8.55, -3.7, 13.35], [-2.12, 3.72, 13.35], [-8.5, -0.02, 13.35], [-9.59, -5.54, 13.95], [-6.39, 7.38, 15.03], [-9.59, -1.85, 15.08], [-6.39, -0.0, 16.17], [-7.43, -1.84, 16.77], [-4.27, 7.35, 16.77], [-7.48, 5.56, 16.77], [-8.52, -0.14, 20.07], [-8.58, -3.69, 20.05], [-2.02, 3.76, 19.9], [-0.02, 3.63, 20.86], [-6.33, 0.0, 21.49], [-6.42, 7.34, 21.53], [-9.44, -2.02, 23.23], [-1.28, 1.73, 23.28], [-1.25, 5.34, 23.36], [-6.26, -2.06, 23.65], [-8.54, 3.67, 6.64], [-8.53, 0.02, 6.64], [-2.11, 7.37, 6.64], [-0.0, 7.38, 7.24], [-3.2, -1.84, 8.35], [-3.2, 5.54, 8.36], [-0.0, 7.38, 9.46], [-1.05, 5.55, 10.06], [-1.06, 9.2, 10.06], [-7.48, 1.86, 10.06], [-2.16, 7.37, 13.35], [-5.32, -1.82, 13.35], [-2.11, -0.02, 13.35], [-3.2, 5.54, 13.95], [-0.0, 7.38, 15.03], [-3.2, -1.85, 15.08], [-0.0, 11.07, 16.17], [-1.04, 9.23, 16.77], [-7.47, 1.82, 16.77], [-1.09, 5.56, 16.77], [-2.18, -0.1, 20.04], [-2.2, 7.49, 20.14], [-5.19, -1.89, 20.15], [-3.17, -1.79, 21.1], [-0.02, 10.99, 21.56], [-9.57, 1.76, 21.5], [-3.02, -1.19, 23.56], [-3.72, 7.07, 23.64], [-4.34, 0.6, 23.12], [-0.42, 9.07, 23.28], [-1.3, 3.41, 36.45], [-3.69, 7.54, 36.56], [-3.69, 4.82, 36.56], [-1.33, 6.18, 36.56], [-2.91, 6.18, 34.48], [-0.5, 2.03, 34.38], [-0.5, 4.8, 34.38], [-2.9, 3.41, 34.38], [-4.5, 3.42, 32.17], [-2.1, 4.8, 32.17], [-2.1, 2.03, 32.17], [-4.5, 6.18, 32.17], [-1.3, 3.41, 30.04], [-3.71, 7.57, 29.98], [-3.71, 4.79, 29.99], [-1.29, 6.18, 29.99], [-2.9, 6.18, 27.77], [-0.48, 2.03, 27.8], [-0.49, 4.8, 27.81], [-2.89, 3.41, 27.8], [-4.43, 3.41, 25.72], [-2.06, 4.77, 25.65], [-2.11, 7.51, 25.64], [-4.48, 6.14, 25.7], [-1.3, 8.95, 36.45], [-3.69, 2.01, 36.56], [-3.69, -0.72, 36.56], [-1.33, 0.64, 36.56], [-2.91, 0.65, 34.48], [-0.5, 7.56, 34.38], [-0.5, 10.34, 34.38], [-2.9, 8.95, 34.38], [-4.5, -2.12, 32.17], [-2.1, -0.74, 32.17], [-2.1, 7.57, 32.17], [-4.5, 0.65, 32.17], [-1.32, 8.95, 30.01], [-3.7, 2.03, 29.99], [-3.71, -0.74, 29.97], [-1.3, 0.65, 29.98], [-2.9, 0.65, 27.74], [-0.5, 7.57, 27.78], [-0.48, 10.34, 27.79], [-2.9, 8.95, 27.78], [-4.44, -2.17, 25.41], [-2.09, -0.73, 25.64], [-2.05, 2.05, 25.62], [-4.48, 0.64, 25.57], [-6.09, 0.65, 36.45], [-8.48, 4.77, 36.56], [-8.48, 2.05, 36.56], [-6.13, 3.41, 36.56], [-7.7, 3.42, 34.48], [-5.3, -0.74, 34.38], [-5.3, 2.03, 34.38], [-7.7, 0.64, 34.38], [-9.29, 0.65, 32.17], [-6.89, 2.03, 32.17], [-6.89, -0.74, 32.17], [-9.29, 3.42, 32.17], [-6.1, 0.63, 30.0], [-8.48, 4.8, 29.98], [-8.49, 2.03, 29.97], [-6.1, 3.4, 29.99], [-7.69, 3.41, 27.71], [-5.3, -0.75, 27.74], [-5.31, 2.02, 27.78], [-7.7, 0.65, 27.75], [-9.37, 0.66, 25.62], [-6.78, 2.05, 25.5], [-6.82, 4.81, 25.53], [-9.37, 3.41, 25.6], [-6.09, 6.18, 36.45], [-8.48, -0.76, 36.56], [-8.48, -3.49, 36.56], [-6.13, -2.12, 36.56], [-7.7, -2.12, 34.48], [-5.3, 4.79, 34.38], [-5.3, 7.57, 34.38], [-7.7, 6.18, 34.38], [-9.29, -4.89, 32.17], [-6.89, -3.5, 32.17], [-6.89, 4.8, 32.17], [-9.29, -2.12, 32.17], [-6.1, 6.19, 30.01], [-8.49, -0.73, 29.98], [-8.49, -3.51, 29.98], [-6.09, -2.12, 29.97], [-7.68, -2.11, 27.74], [-5.32, 4.77, 27.79], [-5.33, 7.58, 27.77], [-7.71, 6.19, 27.75], [-9.36, -4.88, 25.61], [-6.89, -3.5, 25.56], [-6.9, -0.7, 25.56], [-9.29, -2.11, 25.64]], "relaxed_positions_A": [[-2.15, 3.67, 6.64], [-2.14, 0.02, 6.64], [-5.31, 1.84, 6.64], [-3.2, 1.84, 7.24], [-6.4, 3.69, 8.35], [-6.4, 0.0, 8.36], [-3.2, 1.85, 9.46], [-4.24, 0.02, 10.06], [-4.26, 3.67, 10.06], [-1.09, 1.86, 10.06], [-5.36, 1.84, 13.35], [-8.51, 3.72, 13.35], [-5.3, 5.51, 13.35], [-6.39, 0.0, 13.95], [-3.2, 1.85, 15.03], [-6.39, 3.69, 15.08], [-3.2, 5.54, 16.17], [-4.23, 3.7, 16.77], [-1.07, 1.82, 16.77], [-4.28, 0.02, 16.77], [-5.4, 5.52, 19.95], [-5.42, 1.97, 19.81], [-8.48, 3.73, 19.78], [-6.48, 3.7, 20.8], [-3.26, 5.58, 21.42], [-3.23, 1.99, 21.27], [-6.57, 3.44, 23.8], [-7.73, 0.7, 23.81], [-7.59, 6.13, 23.73], [-4.29, 3.87, 23.2], [-5.34, -1.86, 6.64], [-5.34, 5.55, 6.64], [-8.5, -3.7, 6.64], [-6.39, 7.38, 7.24], [-0.0, 3.69, 8.35], [-0.0, 0.0, 8.36], [-6.39, -3.69, 9.46], [-7.44, 5.55, 10.06], [-7.46, -1.87, 10.06], [-4.28, 7.39, 10.06], [-8.55, -3.7, 13.35], [-2.12, 3.72, 13.35], [-8.5, -0.02, 13.35], [-9.59, -5.54, 13.95], [-6.39, 7.38, 15.03], [-9.59, -1.85, 15.08], [-6.39, 0.0, 16.17], [-7.43, -1.84, 16.77], [-4.27, 7.35, 16.77], [-7.48, 5.56, 16.77], [-8.52, -0.12, 20.07], [-8.57, -3.69, 20.08], [-1.99, 3.78, 19.93], [0.02, 3.64, 20.89], [-6.31, 0.08, 21.37], [-6.39, 7.32, 21.49], [-9.51, -2.03, 23.26], [-1.31, 1.7, 23.31], [-1.28, 5.33, 23.4], [-6.29, -2.11, 23.75], [-8.54, 3.67, 6.64], [-8.53, 0.02, 6.64], [-2.11, 7.37, 6.64], [-0.0, 7.38, 7.24], [-3.2, -1.84, 8.35], [-3.2, 5.54, 8.36], [-0.0, 7.38, 9.46], [-1.05, 5.55, 10.06], [-1.06, 9.2, 10.06], [-7.48, 1.86, 10.06], [-2.16, 7.37, 13.35], [-5.32, -1.82, 13.35], [-2.11, -0.02, 13.35], [-3.2, 5.54, 13.95], [0.0, 7.38, 15.03], [-3.2, -1.85, 15.08], [0.0, 11.07, 16.17], [-1.04, 9.23, 16.77], [-7.47, 1.82, 16.77], [-1.09, 5.56, 16.77], [-2.21, -0.08, 20.04], [-2.22, 7.49, 20.05], [-5.19, -1.88, 20.17], [-3.14, -1.81, 21.13], [-0.07, 10.95, 21.5], [-9.59, 1.89, 21.3], [-3.28, -0.9, 23.83], [-3.62, 7.18, 23.75], [-4.51, 0.78, 23.11], [-0.09, 9.03, 23.24], [-1.29, 3.38, 36.54], [-3.68, 7.51, 36.64], [-3.68, 4.78, 36.64], [-1.33, 6.14, 36.64], [-2.9, 6.15, 34.56], [-0.5, 1.99, 34.46], [-0.5, 4.77, 34.46], [-2.9, 3.38, 34.46], [-4.49, 3.38, 32.25], [-2.1, 4.76, 32.25], [-2.1, 2.0, 32.25], [-4.49, 6.15, 32.25], [-1.3, 3.38, 30.1], [-3.7, 7.54, 30.06], [-3.7, 4.76, 30.06], [-1.29, 6.15, 30.07], [-2.89, 6.16, 27.83], [-0.47, 1.99, 27.85], [-0.48, 4.77, 27.87], [-2.88, 3.39, 27.85], [-4.41, 3.39, 25.72], [-2.06, 4.74, 25.71], [-2.1, 7.51, 25.71], [-4.47, 6.11, 25.74], [-1.29, 8.91, 36.54], [-3.68, 1.97, 36.64], [-3.68, -0.75, 36.64], [-1.33, 0.61, 36.64], [-2.9, 0.61, 34.56], [-0.5, 7.53, 34.46], [-0.5, 10.3, 34.46], [-2.9, 8.91, 34.46], [-4.49, -2.16, 32.25], [-2.1, -0.77, 32.25], [-2.1, 7.53, 32.25], [-4.49, 0.61, 32.25], [-1.31, 8.92, 30.08], [-3.7, 2.0, 30.06], [-3.7, -0.76, 30.05], [-1.29, 0.61, 30.06], [-2.89, 0.62, 27.8], [-0.49, 7.53, 27.86], [-0.47, 10.32, 27.87], [-2.89, 8.93, 27.85], [-4.47, -2.21, 25.5], [-2.03, -0.72, 25.68], [-2.05, 2.04, 25.68], [-4.46, 0.62, 25.62], [-6.09, 0.61, 36.54], [-8.48, 4.74, 36.64], [-8.48, 2.01, 36.64], [-6.12, 3.38, 36.64], [-7.7, 3.38, 34.56], [-5.29, -0.78, 34.46], [-5.29, 2.0, 34.46], [-7.69, 0.61, 34.46], [-9.29, 0.61, 32.25], [-6.89, 2.0, 32.25], [-6.89, -0.77, 32.25], [-9.29, 3.38, 32.25], [-6.09, 0.61, 30.07], [-8.48, 4.77, 30.06], [-8.49, 2.0, 30.06], [-6.09, 3.37, 30.06], [-7.7, 3.38, 27.8], [-5.29, -0.78, 27.82], [-5.28, 1.99, 27.84], [-7.69, 0.61, 27.84], [-9.42, 0.65, 25.69], [-6.78, 2.03, 25.62], [-6.83, 4.77, 25.63], [-9.36, 3.39, 25.68], [-6.09, 6.15, 36.54], [-8.48, -0.8, 36.64], [-8.48, -3.52, 36.64], [-6.12, -2.16, 36.64], [-7.7, -2.16, 34.56], [-5.29, 4.76, 34.46], [-5.29, 7.53, 34.46], [-7.69, 6.14, 34.46], [-9.29, -4.92, 32.25], [-6.89, -3.54, 32.25], [-6.89, 4.76, 32.25], [-9.29, -2.16, 32.25], [-6.09, 6.16, 30.07], [-8.49, -0.77, 30.06], [-8.49, -3.53, 30.06], [-6.09, -2.15, 30.06], [-7.68, -2.14, 27.83], [-5.3, 4.73, 27.84], [-5.32, 7.53, 27.86], [-7.7, 6.16, 27.83], [-9.37, -4.91, 25.67], [-6.86, -3.52, 25.64], [-6.87, -0.73, 25.64], [-9.28, -2.14, 25.67]], "largest_force_eV_per_A": 0.061}, "notes_on_the_results": {"known_limit": "The crystals have begun to react or mix, which the values include, where atoms have lost at least half of their shortest bonds to their own crystal and are bonded to the other: 2 P of MgPSe₃ (from Se to Rh) and 5 Se of MgPSe₃ (from P to Rh). Against measurements of liquid metals on crystals with a gap, this method's works of separation did worse than predicting no change. They are those of ideal, clean faces, and can be many times the measured ones, above all on diamond, SiC and nitrides. Our DFT code often warns that a k-mesh, which is shifted off Γ, lacks the crystal's symmetry. For 107 bulk crystals with that warning, the HSE06 gaps were within 0.1 eV of VASP's. Its effect on the slabs is untested.", "warnings": ["The interface has rearranged, moving an atom of P in MgPSe₃ by 1.3 Å. The work includes that, and another search could end elsewhere."]}, "run_times": ["structure search with the learned potential PET-MAD and D3 (186 atoms): 419 s on 16 vCPUs (Intel Xeon).", "r²SCAN+rVV10 potentials and edges of a bulk crystal in our DFT code (10 atoms): 7 s on 16 vCPUs (AMD EPYC).", "HSE06 band edges of a bulk crystal in our DFT code (10 atoms): 19 s on 16 vCPUs (Intel Xeon).", "r²SCAN+rVV10 relaxation of a slab in our DFT code, 3 runs (90 to 186 atoms): 42 to 567 s each on 16 vCPUs (AMD EPYC).", "r²SCAN+rVV10 single point of a slab in our DFT code (186 atoms): 385 s on 60 vCPUs (AMD EPYC).", "r²SCAN+rVV10 single point of a slab in our DFT code, 2 runs (90 to 96 atoms): 120 to 141 s each on 16 vCPUs (AMD EPYC)."]}